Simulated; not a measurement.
{"property": "segregation of a dopant, solute or vacancy to a planar fault", "host": "GaN", "host_structure": "wurtzite", "fault": "extrinsic stacking fault on (0 0 0 1)", "guest": "Be on a site of Ga, at a charge of −1", "series": ["Guests on sites of Ga at the extrinsic stacking fault on (0 0 0 1) in wurtzite GaN"], "definition": "A segregation energy is that of the cell with the guest at a site, less that with it at the reference, 13.9 Å from the fault's middle. A negative one means that the fault binds the guest. The cell has a uniform background of opposite charge, and no free carriers. The record is for this charge alone, which needn't be the stable one. The fault is polar: in r²SCAN an electron's potential energy steps by −0.287 eV across it, as the height rises towards the cation face. So a negative guest lies 0.287 eV higher anywhere below the fault, until free carriers screen the step. Its energies are shifted to count from the crystal on the other side, with the repeated cell's own field taken out. Every method takes r²SCAN's step, so they agree more than they otherwise would.", "method": "r²SCAN, with plane waves and PAW, in a fixed periodic cell of 264 sites, in which the faults lie 29 Å apart and the guest 11.0 Å from its images. The learned potential PET-MAD, which knows no charge, relaxed 24 starts, with the guest or its neighbours pushed off each site. r²SCAN relaxed every atom, from each ideal site, shaken and without symmetry. The plane waves faded out smoothly about a cutoff of 510 eV, with Gaussian smearing of 0.01 eV, and energies are taken to zero width. The k-mesh was 2×2×1, shifted off Γ. The DFT code's search for lower electronic states ran on each final structure, and included magnetic ones. HSE06 and PBEsol repeated the main sites as single points on r²SCAN's structures, at 480 and 480 eV. The structures were scaled by 1.000 for PBEsol, which brings the pure host to that functional's own volume. There is no spin–orbit coupling, and no vibration or temperature. Neighbours are listed out to 2.37 Å, or to 1.22 times the nearest one's distance if that is more.", "known_errors": "No segregation energy has been checked against a measurement. Wider or longer cells moved ten guests' energies by 0.003 eV (3%) on average, and at most by 0.019. A search with about three times the starts, and harder shakes, changed one of 32 cases drawn at random by over 0.01 eV: an interstitial H, by 0.08. None of those guests had a lone pair.", "segregation_energy_on_the_site_nearest_the_fault's_middle_eV": {"r2SCAN": 0.185, "HSE06": 0.195, "PBEsol": 0.18}, "agreement": "The methods agree on the sign. They span 0.015, or 8% of their mean size.", "lowest_site_near_the_fault": {"height_ang": 4.21, "segregation_energy_eV": {"r2SCAN": 0.012, "HSE06": 0.005, "PBEsol": 0.018}}, "sites": [{"height_ang": -0.98, "segregation_energy_eV": {"r2SCAN": 0.185, "HSE06": 0.195, "PBEsol": 0.18}, "r2SCAN": {"without_the_guest": {"stacking": "cubic", "neighbours_ang": "3 N at 1.947, 1 N at 1.953", "bader_charge_e": 1.66}, "neighbours_ang": "3 N at 1.826, 1 N at 1.833", "move_off_the_site_ang": 0.0, "bader_charge_e": 1.73, "gap_on_a_mesh_that_misses_the_band_edges_eV": 2.7}}, {"height_ang": 1.62, "segregation_energy_eV": {"r2SCAN": 0.093, "HSE06": 0.095, "PBEsol": 0.093}, "r2SCAN": {"without_the_guest": {"stacking": "cubic", "neighbours_ang": "3 N at 1.947, 1 N at 1.953", "bader_charge_e": 1.66}, "neighbours_ang": "3 N at 1.826, 1 N at 1.834", "move_off_the_site_ang": 0.01, "bader_charge_e": 1.73, "gap_on_a_mesh_that_misses_the_band_edges_eV": 2.78}}, {"height_ang": -3.57, "segregation_energy_eV": {"r2SCAN": 0.273}, "r2SCAN": {"without_the_guest": {"stacking": "cubic", "neighbours_ang": "3 N at 1.946, 1 N at 1.954", "bader_charge_e": 1.66}, "neighbours_ang": "3 N at 1.827, 1 N at 1.832", "move_off_the_site_ang": 0.01, "bader_charge_e": 1.73, "gap_on_a_mesh_that_misses_the_band_edges_eV": 2.62}}, {"height_ang": 4.21, "segregation_energy_eV": {"r2SCAN": 0.012, "HSE06": 0.005, "PBEsol": 0.018}, "r2SCAN": {"without_the_guest": {"stacking": "hexagonal", "neighbours_ang": "4 N at 1.949", "bader_charge_e": 1.66}, "neighbours_ang": "4 N at 1.829", "move_off_the_site_ang": 0.01, "bader_charge_e": 1.73, "gap_on_a_mesh_that_misses_the_band_edges_eV": 2.82}}, {"height_ang": 11.99, "segregation_energy_eV": {"r2SCAN": 0.001}, "r2SCAN": {"without_the_guest": {"stacking": "hexagonal", "neighbours_ang": "4 N at 1.948", "bader_charge_e": 1.67}, "neighbours_ang": "4 N at 1.829", "move_off_the_site_ang": 0.01, "bader_charge_e": 1.74, "gap_on_a_mesh_that_misses_the_band_edges_eV": 2.66}}, {"height_ang": -13.94, "role": "the reference", "stands_at_eV": 0.287, "r2SCAN": {"without_the_guest": {"stacking": "hexagonal", "neighbours_ang": "4 N at 1.948", "bader_charge_e": 1.67}, "neighbours_ang": "4 N at 1.829", "move_off_the_site_ang": 0.01, "bader_charge_e": 1.74, "gap_on_a_mesh_that_misses_the_band_edges_eV": 2.61}}], "clean_fault_r2SCAN": {"energy_mJ_per_m2": 78.7, "expansion_along_the_normal_ang": 0.013, "volume_for_each_site_ang3": 11.38}, "perfect_crystal_r2SCAN": {"space_group": "P6_3mc (186)", "unstrained_cell_to_which_the_indices_refer": {"a_ang": 3.184, "b_ang": 3.184, "c_ang": 5.184, "alpha": 90.0, "beta": 90.0, "gamma": 120.0}, "bulk_modulus_at_fixed_shape_and_sites_GPa": 197, "unstrained_gap_eV": 2.37}, "structures_r2SCAN": {"about": "The atoms are those nearest the guest, in Å from it, with z along the fault's normal.", "cell_ang": [[9.551, -5.514, 0.0], [0.0, 11.029, 0.0], [0.0, 0.0, 28.526]], "at_a_height_of_-0.98_ang": ["Be 0.000 0.000 0.000", "N -1.494 -0.862 -0.600", "N 0.000 1.725 -0.600", "N 1.494 -0.862 -0.600", "N 0.000 0.000 1.833", "Ga 1.555 0.898 2.540", "Ga 0.000 -1.796 2.540", "Ga -1.555 0.898 2.540", "Ga -1.567 -0.904 -2.532", "Ga 0.000 1.810 -2.532", "Ga 1.567 -0.904 -2.532", "Ga 3.125 -0.007 -0.007", "Ga -1.569 -2.703 -0.007", "Ga 1.569 -2.703 -0.007", "Ga -3.125 -0.007 -0.007", "Ga 1.557 2.710 -0.007", "Ga -1.557 2.710 -0.007"], "at_the_reference": ["Be 0.000 0.000 0.000", "N -1.495 -0.863 -0.603", "N 1.495 -0.863 -0.603", "N 0.000 1.727 -0.603", "N 0.000 0.000 1.830", "Ga -1.555 -0.898 2.532", "Ga 1.555 -0.898 2.532", "Ga 0.000 1.796 2.532", "Ga -1.565 -0.903 -2.535", "Ga 1.565 -0.903 -2.535", "Ga 0.000 1.807 -2.535", "Ga 1.560 2.710 -0.012", "Ga 3.126 -0.004 -0.012", "Ga -1.567 -2.705 -0.012", "Ga 1.567 -2.705 -0.012", "Ga -3.126 -0.004 -0.012", "Ga -1.559 2.710 -0.012", "N 0.000 0.000 -3.255"]}, "run_times": ["r²SCAN relaxation of the perfect crystal, in the DFT code (4 atoms): 12 s on 8 vCPUs (AMD EPYC).", "r²SCAN relaxation of a fault, with single points of it and of the perfect crystal, in the DFT code, 2 runs (22 to 42 atoms): 70 to 102 s each on 16 vCPUs (AMD EPYC).", "a search of a guest's sites and forms on the learned potential PET-MAD (264 atoms): 126 s on 16 vCPUs (AMD EPYC).", "r²SCAN runs of the wide cell without a guest, in the DFT code, 2 runs (264 atoms): 28 to 280 s each on 16 vCPUs (AMD EPYC).", "r²SCAN relaxation and single point of a guest at one site, in the DFT code, 6 runs (264 atoms): 443 to 1,009 s each on 16 vCPUs (AMD EPYC, Intel Xeon).", "HSE06 single points on r²SCAN's structures, in the DFT code (264 atoms): 7,532 s on 32 vCPUs (AMD EPYC 9755).", "PBEsol search for the perfect crystal's volume, in the DFT code (4 atoms): 4 s on 8 vCPUs (AMD EPYC).", "PBEsol single points on r²SCAN's structures, in the DFT code, 4 runs (264 atoms): 228 to 719 s each on 16 vCPUs (AMD EPYC, Intel Xeon, Intel Xeon 6975P-C)."]}